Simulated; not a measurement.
{"material": "Pnma Sb₂S₃(100) on F-43m InSb(110)", "family": "junctions of semiconductors and insulators", "design": {"substrate": "InSb", "film": "Sb2S3", "fit": 1}, "method": "One abrupt interface between two stoichiometric slabs in vacuum, at 0 K, with the film strained to the substrate. Indices are on the axes of each space group's standard setting. Each crystal was relaxed beforehand in r²SCAN+rVV10 in VASP. The learned potential PET-MAD ranked its faces and endings, and with D3 chose the arrangement, and but for magnetic metals and some other magnets set the film's thinning and inner displacements and each slab's far face, which DFT holds as they are. r²SCAN+rVV10 in our DFT code (PAW, 480 eV, dipole correction) relaxed up to 6 Å on each side of the interface, and the same atoms of each slab alone, for up to three pairs of endings. The values are those of the pair with the highest work of separation less the cost of its two cuts, which is the potential's less what the bare slabs gain in DFT. Band edges are those of the unstrained bulk crystals in HSE06, plus any spin–orbit shift from r²SCAN in VASP, lined up by the atoms' potentials in each slab's middle, and followed to the interface along any field there.", "check_against_measurements": {"summary": "The valence offsets were compared with published measurements on 103 pairs, whatever face was measured, and the conduction offsets on 40, many of them derived from measured gaps. They were 0.91 and 0.93 eV off (root mean square). Half of the valence offsets were within 0.38 eV, but 19 missed by over 1 eV, and the worst by 3.9 eV. Sorted afterwards, those with a face that is said to be made neutral by a partly filled plane, or with a warning of a field, did no better than predicting no change, and those with a gap of over 6 eV were about 1.2 eV off. The work and the dipole are unchecked. About a fifth of the library was added after this comparison: most of its magnets, ordered alloys and semimetals, every crystal of over 24 atoms, and those with Pr, Nd or a noble gas.", "properties": {"valence offset": {"bar": "missed, with a mean error in a change of 0.92 eV, against a bar of 0.35 and 1.76 for predicting no change", "least_change_taken_as_resolved": "0.95 eV"}, "conduction offset": {"bar": "missed, with a mean error in a change of 0.70 eV, against a bar of 0.35 and 1.42 for predicting no change", "least_change_taken_as_resolved": "0.95 eV"}}}, "known_limit": "Our DFT code often warns that a k-mesh, which is shifted off Γ, lacks the crystal's symmetry. For 107 bulk crystals with that warning, the HSE06 gaps were within 0.1 eV of VASP's. Its effect on the slabs is untested.", "warnings": ["Nothing tests how far the two crystals would react in time, or whether this interface could be grown. Other faces, endings or oxygen contents can give very different values."], "caution": "Some of these results are doubtful; see the notes after them.", "substrate": {"formula": "InSb", "space_group": "F-43m", "lattice_lengths_A": [6.528, 6.528, 6.528], "face": "(110)", "cells_in_the_ending": 1, "outer_planes_before_relaxing": "InSb, InSb at 2.3 Å", "on_the_relaxed_bare_face": "each element's outermost atom lies at a depth of 0.0 Å for Sb and 0.8 Å for In", "hse06_gap_eV": 0.09, "r2scan_rvv10_gap_without_spin_orbit_coupling_eV": 0.09, "spin_orbit_coupling_included": true, "bare_ionisation_energy_eV": 4.59, "bare_electron_affinity_eV": 4.5}, "film": {"formula": "Sb2S3", "space_group": "Pnma", "lattice_lengths_A": [11.443, 3.839, 11.22], "face": "(100)", "cells_in_the_ending": 1, "outer_planes_before_relaxing": "S, SbS at 0.8 Å, SbS at 1.9 Å, SbS at 2.8 Å", "on_the_relaxed_bare_face": "each element's outermost atom lies at a depth of 0.0 Å for S and 0.6 Å for Sb", "note": "The lattice lengths are the unstrained crystal's, and the bare levels the strained film's.", "hse06_gap_eV": 1.78, "r2scan_rvv10_gap_without_spin_orbit_coupling_eV": 1.47, "spin_orbit_coupling_included": true, "bare_ionisation_energy_eV": 5.85, "bare_electron_affinity_eV": 4.06}, "fit": "2 cells of Sb₂S₃(100) on 3 of InSb(110), with [010] along [1-1-2], in 90.4 Å² and 140 atoms; the film is strained by +4.1% and +0.8% in the plane and −1.8% along its normal", "values": {"valence_offset_eV": -1.03, "conduction_offset_eV": 0.66, "work_of_separation_J_per_m2": 0.21, "shortest_distance_across_A": 2.52, "interface_dipole_eV": 0.22, "alignment": "straddling (type I), with the lower conduction edge in InSb and the higher valence edge in InSb"}, "standard_errors": {}, "definitions": {"valence_offset_eV": "The film's valence edge less the substrate's.", "conduction_offset_eV": "The film's conduction edge less the substrate's.", "work_of_separation_J_per_m2": "The energy to part the interface into two relaxed slabs, with the film still strained.", "shortest_distance_across_A": "The shortest distance between an atom of the substrate and one of the film.", "interface_dipole_eV": "How far joining raises the film's levels against the substrate's, from where a common vacuum level puts them."}, "search": ["the learned potential PET-MAD, with D3's dispersion, relaxed 32 placings, and has a work of separation of 0.27 J/m² for this one", "InSb ends, before relaxing and in one cell of its face, in InSb, InSb at 2.3 Å", "Sb₂S₃ ends, before relaxing and in one cell of its face, in S, SbS at 0.8 Å, SbS at 1.9 Å, SbS at 2.8 Å"], "other_endings": [], "bonding": "shortest distance across 2.52 Å (S–Sb, the film's atom first); contacts within 1.17 times their covalent radii and 0.7 Å of both atoms' shortest: S–Sb 1.1 per nm² at 2.52 Å, S–In 1.1 per nm² at 2.59 Å, Sb–In 1.1 per nm² at 2.95 Å, Sb–Sb 1.1 per nm² at 3.24 Å", "structure": {"cell_A": [[4.616, 6.528, 0.0], [-9.231, 6.528, 0.0], [0.0, 0.0, 57.6]], "symbols": "In Sb In Sb In Sb In Sb In Sb In Sb In Sb In Sb In Sb In Sb In Sb In Sb In Sb In Sb In Sb In Sb In Sb In Sb In Sb In Sb In Sb In Sb In Sb In Sb In Sb In Sb In Sb In Sb In Sb In Sb S Sb S S Sb Sb S S Sb S S Sb S S Sb Sb S S Sb S S Sb S S Sb Sb S S Sb S S Sb S S Sb Sb S S Sb S S Sb S S Sb Sb S S Sb S S Sb S S Sb Sb S S Sb S S Sb S S Sb Sb S S Sb S S Sb S S Sb Sb S S Sb S", "substrate_atoms": 60, "positions_from_the_learned_potential_A": [[-2.31, 10.26, 7.36], [-4.62, 11.63, 6.54], [-4.61, 6.47, 9.04], [-2.3, 8.11, 9.13], [-2.31, 9.79, 11.41], [-4.62, 11.42, 11.41], [-4.62, 6.53, 13.72], [-2.31, 8.16, 13.72], [-2.31, 9.79, 16.02], [-4.62, 11.42, 16.02], [-4.62, 6.53, 18.33], [-2.31, 8.16, 18.33], [-2.31, 9.79, 20.64], [-4.62, 11.42, 20.64], [-4.62, 6.53, 22.95], [-2.31, 8.16, 22.95], [-2.27, 9.98, 25.12], [-4.71, 11.34, 25.2], [-4.87, 6.8, 27.4], [-2.28, 8.1, 27.27], [2.3, 3.73, 7.36], [0.0, 5.1, 6.54], [-4.61, 13.0, 9.04], [-6.92, 8.11, 9.13], [2.31, 3.26, 11.41], [-0.0, 4.9, 11.41], [0.0, 0.0, 13.72], [-6.92, 8.16, 13.72], [-6.92, 9.79, 16.02], [-0.0, 4.9, 16.02], [0.0, 0.0, 18.33], [-6.92, 8.16, 18.33], [2.31, 3.26, 20.64], [-0.0, 4.9, 20.64], [0.0, 0.0, 22.95], [-6.92, 8.16, 22.95], [-6.97, 9.62, 25.34], [-0.01, 4.74, 25.15], [0.07, 0.31, 27.06], [-7.07, 8.44, 27.9], [-2.31, 3.73, 7.36], [-4.62, 5.1, 6.54], [0.01, 6.47, 9.04], [2.31, 8.11, 9.13], [-2.31, 3.26, 11.41], [-4.62, 4.9, 11.41], [0.0, 6.53, 13.72], [-2.31, 1.63, 13.72], [-2.31, 3.26, 16.02], [-4.62, 4.9, 16.02], [0.0, 6.53, 18.33], [2.31, 8.16, 18.33], [-2.31, 3.26, 20.64], [-4.62, 4.9, 20.64], [0.0, 6.53, 22.95], [-2.31, 1.63, 22.95], [-2.35, 3.14, 25.36], [-4.55, 4.95, 25.3], [0.23, 6.78, 26.98], [-2.22, 1.73, 27.86], [-0.76, 0.81, 51.06], [-7.52, 8.02, 50.42], [-1.91, 4.07, 50.31], [-7.13, 5.31, 49.37], [-2.19, 1.82, 49.16], [-4.18, 5.67, 48.52], [1.03, 1.99, 48.15], [-4.28, 3.3, 47.51], [-7.95, 5.88, 47.13], [-5.37, 6.51, 46.5], [-1.97, 1.68, 45.45], [-2.2, 4.31, 44.84], [-7.79, 8.23, 44.54], [-4.81, 3.68, 43.78], [-0.7, 0.77, 43.48], [-5.52, 6.66, 42.87], [-1.42, 3.75, 42.57], [-7.67, 5.73, 41.81], [-4.05, 3.09, 41.52], [-4.26, 5.75, 40.9], [-0.8, 0.85, 39.84], [-7.51, 7.98, 39.23], [-1.9, 4.09, 38.94], [-7.19, 5.38, 38.15], [-2.07, 1.76, 37.87], [-4.16, 5.66, 37.25], [0.98, 2.03, 36.96], [-4.32, 3.33, 36.19], [-7.96, 5.95, 35.89], [-5.43, 6.57, 35.28], [-2.0, 1.65, 34.2], [-2.37, 4.3, 33.64], [-7.86, 8.29, 33.15], [-4.86, 3.68, 32.62], [-0.92, 0.98, 32.1], [-5.92, 6.9, 31.73], [-1.54, 3.65, 31.35], [-7.82, 5.76, 30.46], [-4.02, 3.05, 30.4], [-4.33, 5.82, 29.75], [1.55, 4.07, 51.06], [-5.21, 11.28, 50.42], [0.4, 7.34, 50.31], [-4.82, 8.58, 49.37], [0.12, 5.09, 49.16], [-1.87, 8.94, 48.52], [3.34, 5.25, 48.15], [-1.97, 6.56, 47.51], [-5.64, 9.15, 47.13], [-3.06, 9.78, 46.5], [0.34, 4.94, 45.45], [0.11, 7.57, 44.84], [-5.48, 11.49, 44.54], [-2.5, 6.94, 43.78], [1.61, 4.03, 43.48], [-3.22, 9.92, 42.87], [0.88, 7.01, 42.57], [-5.36, 8.99, 41.81], [-1.74, 6.36, 41.52], [-1.95, 9.01, 40.9], [1.51, 4.11, 39.84], [-5.2, 11.25, 39.23], [0.41, 7.36, 38.94], [-4.89, 8.65, 38.15], [0.24, 5.03, 37.87], [-1.85, 8.92, 37.25], [3.28, 5.3, 36.96], [-2.01, 6.59, 36.19], [-5.65, 9.22, 35.89], [-3.12, 9.83, 35.28], [0.32, 4.93, 34.13], [-0.02, 7.54, 33.64], [-5.57, 11.54, 33.22], [-2.51, 6.9, 32.58], [1.52, 4.07, 32.11], [-3.7, 10.3, 31.96], [0.85, 7.09, 31.32], [-5.46, 9.15, 30.6], [-1.87, 6.41, 30.28], [-2.06, 8.89, 29.64]], "relaxed_positions_A": [[-2.31, 10.26, 7.36], [-4.62, 11.63, 6.54], [-4.61, 6.47, 9.04], [-2.3, 8.11, 9.13], [-2.31, 9.79, 11.41], [-4.62, 11.42, 11.41], [-4.62, 6.53, 13.72], [-2.31, 8.16, 13.72], [-2.31, 9.79, 16.02], [-4.62, 11.42, 16.02], [-4.62, 6.53, 18.33], [-2.31, 8.16, 18.33], [-2.31, 9.79, 20.64], [-4.62, 11.42, 20.64], [-4.62, 6.53, 22.95], [-2.31, 8.16, 22.95], [-2.3, 9.95, 25.17], [-4.71, 11.37, 25.21], [-4.86, 6.82, 27.39], [-2.22, 7.96, 27.17], [2.3, 3.73, 7.36], [0.0, 5.1, 6.54], [-4.61, 13.0, 9.04], [-6.92, 8.11, 9.13], [2.31, 3.26, 11.41], [0.0, 4.9, 11.41], [0.0, 0.0, 13.72], [-6.92, 8.16, 13.72], [-6.92, 9.79, 16.02], [0.0, 4.9, 16.02], [0.0, 0.0, 18.33], [-6.92, 8.16, 18.33], [2.31, 3.26, 20.64], [0.0, 4.9, 20.64], [0.0, 0.0, 22.95], [-6.92, 8.16, 22.95], [-7.01, 9.67, 25.31], [-0.02, 4.81, 25.18], [0.03, 0.39, 27.07], [-7.06, 8.48, 27.88], [-2.31, 3.73, 7.36], [-4.62, 5.1, 6.54], [0.01, 6.47, 9.04], [2.31, 8.11, 9.13], [-2.31, 3.26, 11.41], [-4.62, 4.9, 11.41], [0.0, 6.53, 13.72], [-2.31, 1.63, 13.72], [-2.31, 3.26, 16.02], [-4.62, 4.9, 16.02], [0.0, 6.53, 18.33], [2.31, 8.16, 18.33], [-2.31, 3.26, 20.64], [-4.62, 4.9, 20.64], [0.0, 6.53, 22.95], [-2.31, 1.63, 22.95], [-2.33, 3.18, 25.33], [-4.58, 4.94, 25.27], [0.2, 6.33, 27.53], [-2.33, 1.72, 27.75], [-0.65, 0.61, 51.2], [-7.41, 7.82, 50.56], [-1.8, 3.87, 50.44], [-7.02, 5.12, 49.5], [-2.08, 1.62, 49.3], [-4.07, 5.48, 48.66], [1.14, 1.79, 48.28], [-4.17, 3.1, 47.65], [-7.84, 5.68, 47.26], [-5.26, 6.32, 46.63], [-1.86, 1.48, 45.59], [-2.09, 4.11, 44.97], [-7.68, 8.03, 44.68], [-4.7, 3.48, 43.92], [-0.59, 0.57, 43.62], [-5.42, 6.46, 43.01], [-1.31, 3.55, 42.71], [-7.56, 5.53, 41.95], [-3.94, 2.9, 41.66], [-4.15, 5.55, 41.03], [-0.69, 0.65, 39.98], [-7.4, 7.78, 39.37], [-1.79, 3.9, 39.07], [-7.08, 5.18, 38.29], [-1.96, 1.57, 38.0], [-4.05, 5.46, 37.39], [1.09, 1.83, 37.1], [-4.21, 3.13, 36.33], [-7.85, 5.76, 36.03], [-5.32, 6.37, 35.41], [-1.99, 1.34, 34.33], [-2.42, 4.15, 33.64], [-7.71, 8.06, 33.3], [-4.76, 3.62, 32.6], [-0.75, 0.87, 32.35], [-5.54, 6.34, 31.55], [-1.38, 3.31, 31.45], [-7.69, 5.41, 30.51], [-3.86, 2.91, 30.34], [-4.24, 5.53, 29.55], [1.66, 3.87, 51.2], [-5.1, 11.08, 50.56], [0.51, 7.14, 50.44], [-4.71, 8.38, 49.5], [0.23, 4.89, 49.3], [-1.76, 8.74, 48.66], [3.45, 5.05, 48.28], [-1.86, 6.37, 47.65], [-5.53, 8.95, 47.26], [-2.95, 9.58, 46.63], [0.45, 4.74, 45.59], [0.22, 7.37, 44.97], [-5.37, 11.29, 44.68], [-2.39, 6.74, 43.92], [1.72, 3.83, 43.62], [-3.11, 9.72, 43.01], [0.99, 6.81, 42.71], [-5.25, 8.79, 41.95], [-1.63, 6.16, 41.66], [-1.84, 8.82, 41.03], [1.62, 3.92, 39.98], [-5.09, 11.05, 39.37], [0.52, 7.16, 39.07], [-4.78, 8.45, 38.29], [0.35, 4.83, 38.0], [-1.74, 8.72, 37.39], [3.39, 5.1, 37.1], [-1.9, 6.39, 36.33], [-5.54, 9.02, 36.03], [-3.01, 9.64, 35.41], [0.41, 4.71, 34.21], [-0.13, 7.13, 33.69], [-5.36, 11.07, 33.36], [-2.45, 6.56, 32.72], [1.74, 3.78, 32.24], [-3.55, 9.93, 31.95], [0.86, 6.86, 31.33], [-5.31, 8.85, 30.58], [-1.25, 6.13, 30.09], [-1.83, 8.57, 29.58]], "largest_force_eV_per_A": 0.119}, "notes_on_the_results": {"warnings": ["r²SCAN inverts InSb's bands, at least with spin–orbit coupling, so its shifts are those of its p and s levels at Γ, which were told apart once beforehand. Its edges are less sure for that."]}, "run_times": ["structure search with the learned potential PET-MAD and D3 (140 atoms): 299 s on 16 vCPUs (AMD EPYC).", "r²SCAN+rVV10 potentials and edges of a bulk crystal in our DFT code, 2 runs (2 to 20 atoms): 5 to 6 s each on 16 vCPUs (AMD EPYC).", "HSE06 band edges of a bulk crystal in our DFT code, 2 runs (2 to 20 atoms): 6 to 18 s each on 16 vCPUs (AMD EPYC).", "r²SCAN+rVV10 relaxation of a slab in our DFT code, 4 runs (60 to 140 atoms): 81 to 1,060 s each on 16 vCPUs (AMD EPYC, Intel Xeon).", "r²SCAN+rVV10 single point of a slab in our DFT code, 3 runs (60 to 140 atoms): 62 to 164 s each on 16 vCPUs (AMD EPYC, Intel Xeon)."]}